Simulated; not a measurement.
{"series": "Single impacts of an atom at 25 eV on Si(100)-(2×1), with one F on each dimer atom, along the normal, aimed at point 1 of an evenly scattered sequence", "what_changes": "the projectile", "about": "These values are gathered from the members' own records, and the series may have further members that aren't given here. A pair of members is compared in the methods that have both. The methods disagree on it if two put it in opposite orders, each by more than any stated margin, and it's otherwise too close to tell if one is within that margin. Signs are counted likewise. A percentage is null where the mean size is within the margin. Agreement between methods doesn't show that they're right.", "quantities": [{"quantity": "the share of its energy that the projectile takes away, in %", "methods_and_checks": ["Each value is from one trajectory of a neutral atom into a slab at rest, by Born–Oppenheimer dynamics in VASP in the functional that is named. It hasn't been checked against measurements. The periodic cells are small, which can change what leaves and the damage. Such cells were tested against much larger ones with Ar, on a learned potential. Where either cell lost an atom off its top, both lost as many in about 70%. The counts of broken bonds differed by 28% of their mean. Bonds are judged by distance."], "members": [{"member": "H", "note": "In r²SCAN: The H is reflected, and keeps 18.86 eV (75.4% of its energy). Nothing else leaves within 170 fs. No bond is left broken or new. Its own record lists a doubt.", "r²SCAN": 75.4}, {"member": "He", "note": "In r²SCAN: The He is reflected, and keeps 13.23 eV (52.9% of its energy). Nothing else leaves within 534 fs. No bond is left broken or new. Its own record lists a doubt.", "r²SCAN": 52.9}, {"member": "F", "note": "In r²SCAN: The F hasn't left by the end, when it's 3.1 Å beneath the host's top, with 0.0 eV of kinetic energy. Knocked out through the back: Si. The impact reaches the slab's back, so the slab wasn't relaxed. Its own record lists a doubt.", "r²SCAN": 0.0}, {"member": "Ne", "note": "In r²SCAN: The Ne is still trapped at the end, and once relaxed lies 2.9 Å beneath the host's top, 2.67 Å from the nearest Si. Nothing leaves within 557 fs. Once relaxed, atoms of the slab that have moved by over 1 Å: 2 Si (the deepest began 3.8 Å beneath the host's top). The furthest move is 2.06 Å. Bonds between its remaining atoms that are broken: 2 Si–Si. New ones: none. Its own record lists a doubt.", "r²SCAN": 0.0}, {"member": "Cl", "note": "In r²SCAN: The Cl stays, and once relaxed lies 2.7 Å beneath the host's top, bonded to 1 Si (2.13 Å). Nothing leaves within 377 fs. Once relaxed, atoms of the slab that have moved by over 1 Å: 1 Si (it began 3.8 Å beneath the host's top). The furthest move is 2.12 Å. Bonds between its remaining atoms that are broken: 2 Si–Si. New ones: 2 Si–Si (2.74 to 2.76 Å). Its own record lists a doubt.", "r²SCAN": 0.0}, {"member": "Ar", "note": "In r²SCAN: The Ar hasn't left by the end, when it's 3.6 Å beneath the host's top, with 0.3 eV of kinetic energy. Once relaxed it lies 3.4 Å beneath the host's top, 2.86 Å from the nearest Si. Nothing leaves within 549 fs. Once relaxed, atoms of the slab that have moved by over 1 Å: 3 Si (the deepest began 3.8 Å beneath the host's top). The furthest move is 2.05 Å. Bonds between its remaining atoms that are broken: 3 Si–Si. New ones: 2 Si–Si (2.33 to 2.48 Å)."}, {"member": "Kr", "note": "In r²SCAN: The Kr hasn't left by the end, when it's 2.1 Å beneath the host's top, with 0.5 eV of kinetic energy. Once relaxed it lies 2.5 Å beneath the host's top, 2.57 Å from the nearest Si. Nothing leaves within 663 fs. Once relaxed, atoms of the slab that have moved by over 1 Å: 3 Si (the deepest began 3.8 Å beneath the host's top). The furthest move is 1.46 Å. Bonds between its remaining atoms that are broken: 3 Si–Si. New ones: 2 Si–Si (2.34 to 2.46 Å)."}, {"member": "Xe", "note": "In r²SCAN: The Xe is still trapped at the end, and once relaxed lies 2.4 Å beneath the host's top, 2.67 Å from the nearest Si. Nothing leaves within 702 fs. Once relaxed, atoms of the slab that have moved by over 1 Å: 4 Si (the deepest began 3.8 Å beneath the host's top), of which 1 took a like atom's place. The furthest move is 2.09 Å. Bonds between its remaining atoms that are broken: 5 Si–Si. New ones: 8 Si–Si (2.34 to 2.59 Å). Its own record lists a doubt.", "r²SCAN": 0.0}]}, {"quantity": "the projectile's greatest depth beneath the host's highest atom, in Å", "methods_and_checks": ["Each value is from one trajectory of a neutral atom into a slab at rest, by Born–Oppenheimer dynamics in VASP in the functional that is named. It hasn't been checked against measurements."], "members": [{"member": "H", "note": "Its own record lists a doubt.", "r²SCAN": 7.17}, {"member": "He", "note": "Its own record lists a doubt.", "r²SCAN": 3.15}, {"member": "F", "note": "Its own record lists a doubt.", "r²SCAN": 3.64}, {"member": "Ne", "note": "Its own record lists a doubt.", "r²SCAN": 3.58}, {"member": "Cl", "note": "Its own record lists a doubt.", "r²SCAN": 4.48}, {"member": "Ar", "r²SCAN": 3.98}, {"member": "Kr", "r²SCAN": 3.93}, {"member": "Xe", "note": "Its own record lists a doubt.", "r²SCAN": 3.51}]}, {"quantity": "the greatest kinetic energy of any of the slab's atoms, in eV", "methods_and_checks": ["Each value is from one trajectory of a neutral atom into a slab at rest, by Born–Oppenheimer dynamics in VASP in the functional that is named. It hasn't been checked against measurements."], "members": [{"member": "H", "note": "Its own record lists a doubt.", "r²SCAN": 2.34}, {"member": "He", "note": "Its own record lists a doubt.", "r²SCAN": 9.03}, {"member": "F", "note": "Its own record lists a doubt.", "r²SCAN": 21.93}, {"member": "Ne", "note": "Its own record lists a doubt.", "r²SCAN": 10.43}, {"member": "Cl", "note": "Its own record lists a doubt.", "r²SCAN": 10.36}, {"member": "Ar", "r²SCAN": 3.83}, {"member": "Kr", "r²SCAN": 2.43}, {"member": "Xe", "note": "Its own record lists a doubt.", "r²SCAN": 1.48}]}, {"quantity": "the potential energy at the step with the greatest force on the projectile, in eV", "methods_and_checks": ["Single points in VASP on structures from one r²SCAN trajectory for each member, counted from the slab at rest and the projectile far away. All the methods share those structures, and what an impact leaves is partly chance, so their agreement doesn't make a jump between members a trend. No such energy has been checked against a measurement."], "members": [{"member": "H", "note": "Its own record lists a doubt.", "r²SCAN": 18.48, "r²SCAN+rVV10": 18.44, "PBEsol": 18.09, "RPBE": 18.64}, {"member": "He", "note": "Its own record lists a doubt.", "r²SCAN": 21.73, "r²SCAN+rVV10": 21.69, "PBEsol": 21.5, "RPBE": 22.21}, {"member": "F", "note": "Its own record lists a doubt.", "r²SCAN": 11.68, "r²SCAN+rVV10": 11.58, "PBEsol": 11.04, "RPBE": 12.39}, {"member": "Ne", "note": "Its own record lists a doubt.", "r²SCAN": 14.2, "r²SCAN+rVV10": 14.09, "PBEsol": 13.74, "RPBE": 14.81}, {"member": "Cl", "note": "Its own record lists a doubt.", "r²SCAN": 10.99, "r²SCAN+rVV10": 10.77, "PBEsol": 9.85, "RPBE": 11.54}, {"member": "Ar", "r²SCAN": 10.13, "r²SCAN+rVV10": 9.93, "PBEsol": 9.19, "RPBE": 10.57}, {"member": "Kr", "r²SCAN": 10.27, "r²SCAN+rVV10": 10.01, "PBEsol": 9.16, "RPBE": 10.82}, {"member": "Xe", "note": "Its own record lists a doubt.", "r²SCAN": 10.46, "r²SCAN+rVV10": 10.11, "PBEsol": 9.07, "RPBE": 10.92}], "agreement": {"margin": 0.2, "all methods": {"on_each_member's_sign": {"agree": 8, "disagree": 0}, "on_each_pair's_order": {"agree": 25, "disagree": 0, "too_close_to_tell": 3}}, "r²SCAN+rVV10 against r²SCAN": {"on_each_member's_sign": {"agree": 8, "disagree": 0}, "on_each_pair's_order": {"agree": 25, "disagree": 0, "too_close_to_tell": 3}, "mean_difference": -0.165, "mean_absolute_difference_as_percent_of_the_mean_size": 1.2, "mean_absolute_difference_in_changes_between_members_as_percent_of_their_mean_size": 2.8}, "PBEsol against r²SCAN": {"on_each_member's_sign": {"agree": 8, "disagree": 0}, "on_each_pair's_order": {"agree": 25, "disagree": 0, "too_close_to_tell": 3}, "mean_difference": -0.788, "mean_absolute_difference_as_percent_of_the_mean_size": 5.8, "mean_absolute_difference_in_changes_between_members_as_percent_of_their_mean_size": 10.5}, "RPBE against r²SCAN": {"on_each_member's_sign": {"agree": 8, "disagree": 0}, "on_each_pair's_order": {"agree": 26, "disagree": 0, "too_close_to_tell": 2}, "mean_difference": 0.495, "mean_absolute_difference_as_percent_of_the_mean_size": 3.7, "mean_absolute_difference_in_changes_between_members_as_percent_of_their_mean_size": 3.8}}}, {"quantity": "the lasting energy of the relaxed slab and of all that left it, in eV", "methods_and_checks": ["Single points in VASP on structures from one r²SCAN trajectory for each member, counted from the slab at rest and the projectile far away. All the methods share those structures, and what an impact leaves is partly chance, so their agreement doesn't make a jump between members a trend. No such energy has been checked against a measurement. The periodic cells are small, which can change what leaves and the damage. Such cells were tested against much larger ones with Ar, on a learned potential. Where either cell lost an atom off its top, both lost as many in about 70%. The counts of broken bonds differed by 28% of their mean. Bonds are judged by distance."], "members": [{"member": "H", "note": "No bond is left broken or new. Its own record lists a doubt."}, {"member": "He", "note": "No bond is left broken or new. Its own record lists a doubt."}, {"member": "F", "note": "The impact reaches the slab's back, so the slab wasn't relaxed. Its own record lists a doubt."}, {"member": "Ne", "note": "One k-point couples the damage to its periodic images, so each method's value includes +0.51 eV, by which a shifted 2×2 mesh changes r²SCAN's on the same structures. Its own record lists a doubt.", "r²SCAN": 7.11, "r²SCAN+rVV10": 7.04, "PBEsol": 6.31, "RPBE": 6.82}, {"member": "Cl", "note": "One k-point couples the damage to its periodic images, so each method's value includes +0.51 eV, by which a shifted 2×2 mesh changes r²SCAN's on the same structures. Its own record lists a doubt.", "r²SCAN": 3.08, "r²SCAN+rVV10": 2.9, "PBEsol": 2.01, "RPBE": 3.08}, {"member": "Ar", "note": "One k-point couples the damage to its periodic images, so each method's value includes +0.34 eV, by which a shifted 2×2 mesh changes r²SCAN's on the same structures.", "r²SCAN": 5.4, "r²SCAN+rVV10": 5.24, "PBEsol": 4.96, "RPBE": 5.46}, {"member": "Kr", "note": "One k-point couples the damage to its periodic images, so each method's value includes +0.30 eV, by which a shifted 2×2 mesh changes r²SCAN's on the same structures.", "r²SCAN": 6.63, "r²SCAN+rVV10": 6.42, "PBEsol": 5.56, "RPBE": 6.4}, {"member": "Xe", "note": "One k-point couples the damage to its periodic images, so each method's value includes +0.49 eV, by which a shifted 2×2 mesh changes r²SCAN's on the same structures. Its own record lists a doubt.", "r²SCAN": 10.96, "r²SCAN+rVV10": 10.63, "PBEsol": 9.18, "RPBE": 10.35}], "agreement": {"margin": 0.3, "all methods": {"on_each_member's_sign": {"agree": 5, "disagree": 0}, "on_each_pair's_order": {"agree": 10, "disagree": 0}}, "r²SCAN+rVV10 against r²SCAN": {"on_each_member's_sign": {"agree": 5, "disagree": 0}, "on_each_pair's_order": {"agree": 10, "disagree": 0}, "mean_difference": -0.19, "mean_absolute_difference_as_percent_of_the_mean_size": 2.9, "mean_absolute_difference_in_changes_between_members_as_percent_of_their_mean_size": 3.3}, "PBEsol against r²SCAN": {"on_each_member's_sign": {"agree": 5, "disagree": 0}, "on_each_pair's_order": {"agree": 10, "disagree": 0}, "mean_difference": -1.03, "mean_absolute_difference_as_percent_of_the_mean_size": 15.6, "mean_absolute_difference_in_changes_between_members_as_percent_of_their_mean_size": 16.9}, "RPBE against r²SCAN": {"on_each_member's_sign": {"agree": 5, "disagree": 0}, "on_each_pair's_order": {"agree": 10, "disagree": 0}, "mean_difference": -0.214, "mean_absolute_difference_as_percent_of_the_mean_size": 3.6, "mean_absolute_difference_in_changes_between_members_as_percent_of_their_mean_size": 9.3}}}]}